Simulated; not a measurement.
{"formula": "Au3(AsF6)2F6", "space_group": "P2_1/c", "property": "orbital make-up of the electronic states", "method": {"name": "r²SCAN+rVV10, with Löwdin's projections of the states", "program": "our DFT code", "known_error": "In our tests on 61 crystals, our DFT code and VASP agreed within 0.05 eV on a centre and 1 point on a share nine times in ten, but another choice of orbitals often changes a share by 10 to 60% of itself, and typically moves a centre by 0.1 eV, or by 0.3 for an early metal's d and 0.7 for a metal's p."}, "notes": ["Our DFT code projects the states on free atoms' orbitals, made orthogonal by Löwdin's method, and our own script averages over energy, so counts and shares are approximate.", "A shell's centre is the mean energy of the middle 80% of its filled states, over all its element's atoms, and its marks are the means around their 10% and 90% points. Its count includes its share of the bonds, so a formally empty shell has one too.", "What a shell has below the lowest energy that is counted, as in the 2s bands of N, O and F, is left out, so its count can be short.", "Energies are from the valence-band top, and states are counted down to −12 eV, or −17 for As 4s. A shell may have gaps between its marks, so its centre is a mean and needn't be a level. Weight in a distant band can pull a mark far out, and the centre too.", "The shares of the highest filled and the lowest empty state are means over any states that are degenerate with them. Those within 0.3 eV can differ, since a flatter band nearby can outweigh that state.", "The rest of the states lies in shells that aren't named, such as most elements' outer s, or in no orbital, as between the atoms. Most metals' empty p shells aren't projected on, so their neighbours' counts and shares take in part of that weight.", "These states are calculated without spin–orbit coupling, which would split Au 5d.", "The remaining notes are on the crystal's structure and ground state.", "Without a U, the gap in r²SCAN+rVV10 of a compound with moments on an open d shell can be several times too narrow.", "With spin–orbit coupling a gap in r²SCAN+rVV10 is usually too narrow, so it needn't be nearer the real one than the gap without.", "r²SCAN+rVV10 can choose the wrong magnetic order, or give one to a crystal that really has none."], "caution": "The crystal's structure or ground state is in some doubt; see the notes after the results.", "values": {"filled_shells": {"Au 5d": {"electrons_per_atom": 8.8, "centre_eV": -2.83, "lower_mark_eV": -6.4, "upper_mark_eV": -0.9}, "As 4s": {"electrons_per_atom": 0.6, "centre_eV": -10.07, "lower_mark_eV": -10.1, "upper_mark_eV": -9.4}, "As 4p": {"electrons_per_atom": 0.9, "centre_eV": -6.16, "lower_mark_eV": -7.3, "upper_mark_eV": -4.4}, "F 2p": {"electrons_per_atom": 5.5, "centre_eV": -3.58, "lower_mark_eV": -6.5, "upper_mark_eV": -1.6}}, "shares_within_0.3_eV_of_the_valence_band_top_percent": {"Au 5d": 54, "F 2p": 42, "the rest": 3}, "shares_within_0.3_eV_of_the_conduction_band_bottom_percent": {"Au 5d": 62, "F 2p": 33, "the rest": 5}, "shares_of_the_highest_filled_state_percent": {"Au 5d": 54, "F 2p": 42, "the rest": 4}, "shares_of_the_lowest_empty_state_percent": {"Au 5d": 62, "F 2p": 32, "the rest": 6}}, "structure": {"cell": {"a": 8.798, "b": 8.215, "c": 9.839, "beta": 119.98}, "sites": [["Au", "2a", 0, 0, 0], ["Au", "4e", 0.1706, 0.1617, 0.3755], ["As", "4e", 0.3619, 0.6253, 0.2245], ["F", "4e", 0.0996, 0.2184, 0.6901], ["F", "4e", 0.1421, 0.5316, 0.7505], ["F", "4e", 0.1989, 0.1371, 0.9928], ["F", "4e", 0.1863, 0.6263, 0.2576], ["F", "4e", 0.2146, 0.0267, 0.5592], ["F", "4e", 0.2546, 0.7293, 0.5808], ["F", "4e", 0.4439, 0.0419, 0.8415], ["F", "4e", 0.4774, 0.7363, 0.8686], ["F", "4e", 0.486, 0.105, 0.3349]], "relaxed_in": "r²SCAN+rVV10", "starting_structure": "a guess, made by putting other elements into another crystal's structure, and relaxing or resizing it with learned potentials"}, "ground_state": {"method": "r²SCAN+rVV10", "program": "our DFT code", "energy_above_hull_meV_per_atom": 0, "magnetic_order": "antiferromagnetic"}, "notes_on_the_results": {"notes": ["The remaining notes are on the crystal's structure and ground state.", "The ground state's band edges weren't searched for again with spin–orbit coupling, so its gap with that may be too wide."]}, "run_times": {"this_property": ["Our DFT code, r²SCAN+rVV10 single point with density of states (46 atoms, 3×3×3 k-mesh, 7×7×7 k-mesh for the density of states, spin-polarised): 6.4 min on 16 vCPUs (AMD EPYC)."]}}